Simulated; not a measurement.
{"series": "Thermal ALD from TiI4 and SiH4", "what_changes": "the film or its face", "about": "These values are gathered from the members' own records, and the series may have further members that aren't given here. A pair of members is compared in the methods that have both. The methods disagree on it if two put it in opposite orders, each by more than any stated margin, and it's otherwise too close to tell if one is within that margin. Signs are counted likewise. A percentage is null where the mean size is within the margin. Agreement between methods doesn't show that they're right.", "quantities": [{"quantity": "the lowest temperature at which the film grows, limited or not, in K", "methods_and_checks": ["Our own mean-field simulations of thermal ALD on one face of the film, every 25 °C from 50 to 650 °C, with rate constants from plane-wave DFT: rev-vdW-DF2's structures and vibrations, and each functional's single points. The model has only the film's own surface and buries free carbon only where a quantity says so, so it can miss the decomposition that ends a real window. It assumes that by-products never return, so that an uphill cycle can run, that a dose of Si or B limits itself, and that just one layer of a compound film can react in a cycle, and mixes freely. It also assumes that H and a co-reactant's own species don't crowd the precursor's, though in DFT's layers they do. Many windows rest on that, so a note gives rev-vdW-DF2's value with shared crowding where it differs. Each cycle has its own list of steps, whose choice can change a carbon-bearing precursor's growth hundreds of times, and decide whether there is any. A full layer can jam, since a step's products need their whole size in it, which can give a false lack of growth. Growth counts as the film's where it's near its composition, the precursor doesn't go on depositing with its residues, and no one foreign solid stays favoured, with over one atom a nm² of its foreign elements on the face, through all the doses (in unlimited growth, the precursor's) of the last cycle, or of most of the last ones where they swing. One usually is after some dose, so a real film may be impure. Growth doesn't count as self-limited where a longer dose of the precursor, or of a co-reactant with Al or Zn, was found to raise the deposit steeply, to several layers. All four functionals put every checked deposition from a halide, a carbonyl or RuO4 too far uphill, by about half of its enthalpy's mean size, so a lack of growth, or etching, may be false even where they agree. This model missed our pass mark against published processes (70% of each outcome right, and temperatures within 50 K, better than guessing their median and 75% in order). So did an earlier version, whose cases guided its changes. It ran at its own doses, on flat faces, and is fitted to no case, but wasn't built blind to any. Growth counted, self-limited or not, at any temperature that the paper tried, unless one foreign solid stayed favoured. The figures are rev-vdW-DF2's. Its new cases are too few for a pass. Of 6 processes that grew the metal, it grew it in 3, but all of those are just old cases with one more dose. In 6 that grew an oxide or a nitride, it grew no metal, but nothing else either. For 7 precursors, its temperatures of decomposition were a mean 219 K from the published ones (42% of the absolute temperature; +162 K with its sign), or 120 K (23%; +40 K) if their carbon can become graphite, against 85 K for guessing their median. Many of the published ones are only upper bounds, and one is disputed. On the old cases, which are no test of the changes, it grew the metal in 19 of the 24 that did (RPBE in 4, and rev-vdW-DF2 in 2 if every adsorbate crowds every other), and wrongly in 3 of the 11 that didn't. It was off by 78 K (16%; +58 K) in 18 lowest reported temperatures of growth, against 47 K for guessing, and by 267 K (50%; +255 K) in 8 of decomposition, or 126 K (24%; +37 K) with graphite, against 86 K. Temperatures outside 50 to 650 °C count as those ends, and without graphite 9 of the 15 precursors didn't decompose below 650 °C. Most of the processes that grew the metal burn the ligands of Ru, Rh or Ir, and none confirms the model's growth from a chloride, or of a silicide or an aluminide. The model also missed our pass mark on published processes for Co, Cu, Ni, Pt, W and four nitrides, with no silicide or aluminide among them. They were listed beforehand, but the model was then changed after runs on closely related cycles, and a few weren't calculated. In rev-vdW-DF2 it grew the metal in 13 of 15 that did (7 if every adsorbate crowds every other, and 4 in RPBE), though two of those were only a Cu precursor's own decomposition. The count stayed at 13 until more of nitrogen's steps were added, which made it 14, but that came after these results had been seen, so the gain is no test. It grew the metal in just 2 of 12 more that had been set aside as poorer tests. It grew a conducting nitride in 2 of 10 that did, and only from 450 °C. Of 28 that gave an oxide, another nitride or nothing, it wrongly grew the conductor in 11 (4 with that crowding), and nothing in 14. With O₂ or O₃ as the only co-reactant, all 12 processes of Co, Cu, Ni and W really gave oxides, but it gave the metal in 7. It was off by a mean 122 K (23% of the absolute temperature; +89 K with its sign) in 11 lowest reported temperatures of growth, most of all on the nitrides, against 79 K for guessing their median. In 11 temperatures of decomposition, many only bounds and none on Cu or Ni, it was off by 264 K (51%; +264 K), or 135 K (26%; +84 K) with graphite, against 66 K. Those figures count as 650 °C the 2 that didn't grow below that, and the 7 that didn't decompose (1 with graphite)."], "members": [{"member": "C49-TiSi₂(021)", "note": "With shared crowding, 573 K. ", "rev-vdW-DF2": 498.0, "r²SCAN+rVV10": 573.0, "optB88-vdW": 498.0, "RPBE": 848.0}, {"member": "C54-TiSi₂(111)", "note": "None up to 923 K in RPBE. With shared crowding, none. Near or below the simulated amounts of Si*, DFT's layers rebuild the face or react, so their saturation is unsure, and a real face may go on reacting.", "rev-vdW-DF2": 623.0, "r²SCAN+rVV10": 698.0, "optB88-vdW": 548.0}, {"member": "C54-TiSi₂(131)", "note": "With shared crowding, none. Up to 400 °C the film is etched as TiI3 (which is assumed to be as volatile as TiBr3) in only some functionals (375 to 400 °C in RPBE), so that may be their error. Near or below the simulated amounts of Si*, DFT's layers rebuild the face or react, so their saturation is unsure, and a real face may go on reacting.", "rev-vdW-DF2": 598.0, "r²SCAN+rVV10": 648.0, "optB88-vdW": 573.0, "RPBE": 523.0}, {"member": "TiSi(210)", "note": "None up to 923 K in rev-vdW-DF2, r²SCAN+rVV10, optB88-vdW and RPBE. "}, {"member": "Ti₅Si₃(0001)", "note": "None up to 923 K in rev-vdW-DF2. That rate is an upper bound, and the pressure can be several powers of ten off, so any etching, onset or end of growth there is unsure. Up to 400 °C the film is etched as TiI3 (which is assumed to be as volatile as TiBr3) in only some functionals (400 °C in RPBE), so that may be their error.", "r²SCAN+rVV10": 523.0, "optB88-vdW": 473.0, "RPBE": 448.0}], "agreement": {"margin": 25.0, "all methods but RPBE": {"on_each_member's_sign": {"agree": 4, "disagree": 0}, "on_each_pair's_order": {"agree": 4, "disagree": 0, "too_close_to_tell": 2}}, "all methods": {"on_each_member's_sign": {"agree": 4, "disagree": 0}, "on_each_pair's_order": {"agree": 3, "disagree": 1, "too_close_to_tell": 2}}, "optB88-vdW against r²SCAN+rVV10": {"on_each_member's_sign": {"agree": 4, "disagree": 0}, "on_each_pair's_order": {"agree": 4, "disagree": 0, "too_close_to_tell": 2}, "mean_difference": -87.5, "mean_absolute_difference_as_percent_of_the_mean_size": 14.3}, "rev-vdW-DF2 against r²SCAN+rVV10": {"on_each_member's_sign": {"agree": 3, "disagree": 0}, "on_each_pair's_order": {"agree": 2, "disagree": 0, "too_close_to_tell": 1}, "mean_difference": -66.7, "mean_absolute_difference_as_percent_of_the_mean_size": 10.4, "mean_absolute_difference_in_changes_between_members_as_percent_of_their_mean_size": 20.0}, "RPBE against r²SCAN+rVV10": {"on_each_member's_sign": {"agree": 3, "disagree": 0}, "on_each_pair's_order": {"agree": 2, "disagree": 1}, "mean_difference": 25.0, "mean_absolute_difference_as_percent_of_the_mean_size": 27.2, "mean_absolute_difference_in_changes_between_members_as_percent_of_their_mean_size": 320.0}}}, {"quantity": "the width of the film's window of self-limited growth up to 400 °C, in K (25 for each temperature in it)", "methods_and_checks": ["Our own mean-field simulations of thermal ALD on one face of the film, every 25 °C from 50 to 650 °C, with rate constants from plane-wave DFT: rev-vdW-DF2's structures and vibrations, and each functional's single points. The model has only the film's own surface and buries free carbon only where a quantity says so, so it can miss the decomposition that ends a real window. It assumes that by-products never return, so that an uphill cycle can run, that a dose of Si or B limits itself, and that just one layer of a compound film can react in a cycle, and mixes freely. It also assumes that H and a co-reactant's own species don't crowd the precursor's, though in DFT's layers they do. Many windows rest on that, so a note gives rev-vdW-DF2's value with shared crowding where it differs. Each cycle has its own list of steps, whose choice can change a carbon-bearing precursor's growth hundreds of times, and decide whether there is any. A full layer can jam, since a step's products need their whole size in it, which can give a false lack of growth. Growth counts as the film's where it's near its composition, the precursor doesn't go on depositing with its residues, and no one foreign solid stays favoured, with over one atom a nm² of its foreign elements on the face, through all the doses (in unlimited growth, the precursor's) of the last cycle, or of most of the last ones where they swing. One usually is after some dose, so a real film may be impure. Growth doesn't count as self-limited where a longer dose of the precursor, or of a co-reactant with Al or Zn, was found to raise the deposit steeply, to several layers. All four functionals put every checked deposition from a halide, a carbonyl or RuO4 too far uphill, by about half of its enthalpy's mean size, so a lack of growth, or etching, may be false even where they agree. This model missed our pass mark against published processes (70% of each outcome right, and temperatures within 50 K, better than guessing their median and 75% in order). So did an earlier version, whose cases guided its changes. It ran at its own doses, on flat faces, and is fitted to no case, but wasn't built blind to any. Growth counted, self-limited or not, at any temperature that the paper tried, unless one foreign solid stayed favoured. The figures are rev-vdW-DF2's. Its new cases are too few for a pass. Of 6 processes that grew the metal, it grew it in 3, but all of those are just old cases with one more dose. In 6 that grew an oxide or a nitride, it grew no metal, but nothing else either. For 7 precursors, its temperatures of decomposition were a mean 219 K from the published ones (42% of the absolute temperature; +162 K with its sign), or 120 K (23%; +40 K) if their carbon can become graphite, against 85 K for guessing their median. Many of the published ones are only upper bounds, and one is disputed. On the old cases, which are no test of the changes, it grew the metal in 19 of the 24 that did (RPBE in 4, and rev-vdW-DF2 in 2 if every adsorbate crowds every other), and wrongly in 3 of the 11 that didn't. It was off by 78 K (16%; +58 K) in 18 lowest reported temperatures of growth, against 47 K for guessing, and by 267 K (50%; +255 K) in 8 of decomposition, or 126 K (24%; +37 K) with graphite, against 86 K. Temperatures outside 50 to 650 °C count as those ends, and without graphite 9 of the 15 precursors didn't decompose below 650 °C. Most of the processes that grew the metal burn the ligands of Ru, Rh or Ir, and none confirms the model's growth from a chloride, or of a silicide or an aluminide. The model also missed our pass mark on published processes for Co, Cu, Ni, Pt, W and four nitrides, with no silicide or aluminide among them. They were listed beforehand, but the model was then changed after runs on closely related cycles, and a few weren't calculated. In rev-vdW-DF2 it grew the metal in 13 of 15 that did (7 if every adsorbate crowds every other, and 4 in RPBE), though two of those were only a Cu precursor's own decomposition. The count stayed at 13 until more of nitrogen's steps were added, which made it 14, but that came after these results had been seen, so the gain is no test. It grew the metal in just 2 of 12 more that had been set aside as poorer tests. It grew a conducting nitride in 2 of 10 that did, and only from 450 °C. Of 28 that gave an oxide, another nitride or nothing, it wrongly grew the conductor in 11 (4 with that crowding), and nothing in 14. With O₂ or O₃ as the only co-reactant, all 12 processes of Co, Cu, Ni and W really gave oxides, but it gave the metal in 7. It was off by a mean 122 K (23% of the absolute temperature; +89 K with its sign) in 11 lowest reported temperatures of growth, most of all on the nitrides, against 79 K for guessing their median. In 11 temperatures of decomposition, many only bounds and none on Cu or Ni, it was off by 264 K (51%; +264 K), or 135 K (26%; +84 K) with graphite, against 66 K. Those figures count as 650 °C the 2 that didn't grow below that, and the 7 that didn't decompose (1 with graphite)."], "members": [{"member": "C49-TiSi₂(021)", "RPBE": 0.0}, {"member": "C54-TiSi₂(111)", "note": "With shared crowding, 0 K. Near or below the simulated amounts of Si*, DFT's layers rebuild the face or react, so their saturation is unsure, and a real face may go on reacting.", "r²SCAN+rVV10": 0.0, "RPBE": 0.0}, {"member": "C54-TiSi₂(131)", "note": "With shared crowding, 0 K. Up to 400 °C the film is etched as TiI3 (which is assumed to be as volatile as TiBr3) in only some functionals (375 to 400 °C in RPBE), so that may be their error. Near or below the simulated amounts of Si*, DFT's layers rebuild the face or react, so their saturation is unsure, and a real face may go on reacting."}, {"member": "TiSi(210)", "rev-vdW-DF2": 0.0, "r²SCAN+rVV10": 0.0, "optB88-vdW": 0.0, "RPBE": 0.0}, {"member": "Ti₅Si₃(0001)", "note": "That rate is an upper bound, and the pressure can be several powers of ten off, so any etching, onset or end of growth there is unsure. Up to 400 °C the film is etched as TiI3 (which is assumed to be as volatile as TiBr3) in only some functionals (400 °C in RPBE), so that may be their error.", "rev-vdW-DF2": 0.0}]}]}